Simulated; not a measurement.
{"property": "how strain changes a point defect's energies", "host": "β-Si3N4", "formula": "Si3N4", "defect": "Ti on a site of Si", "symbol": "Ti_Si", "method": "Plane-wave PAW DFT, in a supercell of 168 sites with one k-point away from Γ, Gaussian smearing of 0.01 eV and no symmetry, at 0 K and without vibrations, dispersion or spin–orbit coupling. Each charge starts from its own lowest site, structure and spin, which a search of many sites, rebonded shapes and random moves had found in r²SCAN and HSE06, without strain and with an older build. HSE06 relaxed the atoms to 0.005 eV/Å without strain, and to 0.01 at each strain of the series. DD-r²SCAN and r²SCAN each moved the atoms again, without strain. Each method has its own lattice and elastic constants, and its cutoff's middle is 510 eV in HSE06, 570 eV in DD-r²SCAN and 570 eV in r²SCAN. DD-r²SCAN is a dielectric-dependent global hybrid on r²SCAN, whose 24.8% of exact exchange is the inverse of r²SCAN's optical permittivity. Each relaxed cell was searched for lower electronic states, with an open shell's net spin held. A strained one starts from the unstrained structure and magnetic order, so another form may come lower under strain. Dipoles come from the stress less the perfect supercell's, averaged over the defect's own symmetry. Charged formation energies have Kumagai and Oba's correction, with r²SCAN's static permittivity and its slope in the strain. Their dipoles take the band edge's own slope, in place of the program's estimated offset.", "known_error": "Against measurements, and as a share of their mean size, HSE06 missed the volumes of 12 dopants in Si, Ge, GaAs and diamond by 20% on average, the pressure shifts of 16 levels in Si, Ge, GaAs and InP by 19%, and the traceless dipoles of 6 defects in Si and diamond by 26%, with every clear sign right. Most of those levels' shifts are largely the band's own. No other host was checked, and so no oxide or nitride.", "definitions": "Strain and stress are positive in tension. The conventional cell's a lies along x and its b in the plane of x and y, and tensors are listed as xx, yy, zz, yz, xz and xy. The elastic dipole is minus the formation energy's slope in the strain, with the atoms' chemical potentials fixed. The relaxation volume is that energy's slope in the pressure, where 1 Å³ is 6.24 meV/GPa. It's the crystal's change of volume at a fixed number of sites. An atom's listed neighbours are only its nearest, and may leave out bonds that are over about a tenth longer. A charged defect's values depend on where its electrons go, and have the Fermi level tied to the valence band's top unless they name the conduction band. Where a strain splits either edge, dipoles and slopes take its mean, while the series takes the highest valence state and the lowest conduction one. Under biaxial strain the crystal is a film on the named plane with a free face, and under uniaxial stress a bar along the named direction with free sides, both by linear elasticity. Slopes are for the printed orientation under each equivalent plane or direction. The series takes at each sign the one that lowers the energy most, as if the defect could turn. Each charge is oriented and turned by itself, so the difference of two charges' printed slopes needn't be a level's. The values hold only for the printed form and its copies under the host's symmetry. Any form on an unlike site or along an unlike bond wasn't strained, though it can lie close in energy and have slopes of the other sign.", "notes": ["All the methods share a supercell and k-point that needn't have the host's symmetry. Where an unpaired electron has nearly equal orbitals to choose from, that can pick one or turn the dipole."], "host_crystal": {"space_group": "P6_3/m", "a_b_c_Å": {"HSE06": [7.598, 7.598, 2.903], "DD-r²SCAN": [7.566, 7.566, 2.892], "r²SCAN": [7.605, 7.605, 2.906]}, "volume_per_atom_Å3": {"HSE06": 10.36, "DD-r²SCAN": 10.24, "r²SCAN": 10.4}, "bulk_modulus_GPa": {"HSE06": 257, "DD-r²SCAN": 269, "r²SCAN": 254}, "elastic_constants_in_HSE06_GPa": {"C11": 439, "C12": 199, "C13": 116, "C33": 571, "C44": 109, "C66": 120}, "band_gap_eV": {"HSE06": 5.78, "DD-r²SCAN": 7.01, "r²SCAN": 4.99}, "gap_under_pressure_meV_per_GPa": {"HSE06": 13.8, "DD-r²SCAN": 14.1, "r²SCAN": 14.4}, "dipole_to_add_per_unit_charge_for_the_conduction_band_in_HSE06_eV": [-4.3, -4.3, 21.1, 0.0, 0.0, 0.0]}, "states": [{"charge": 0, "net_spin_μB": 0, "structure_in_HSE06": {"point_group_within_0.1_Å": "m", "in_words": "One Ti has 4 N at 1.87 to 1.88 Å, and lies on a site of Si, which in the perfect crystal has 4 neighbours at a mean 1.73 Å.", "nearest_atoms_Å": ["Ti 0.00 0.00 0.00", "N -0.06 0.96 -1.60", "N 1.44 -1.20 0.00", "N -0.06 0.96 1.60", "N -1.50 -1.12 0.00"]}, "Bader_charges_and_volumes_in_HSE06": "Ti +2.15 e and 7.9 Å³; the perfect host's N -2.39 e and 15.7 Å³; the perfect host's Si +3.19 e and 3.2 Å³", "elastic_dipole_eV": {"HSE06": [8.5, 11.1, 14.2, 0.0, 0.0, -1.6], "DD-r²SCAN": [8.9, 11.6, 14.9, 0.0, 0.0, -1.6], "r²SCAN": [8.6, 11.3, 14.5, 0.0, 0.0, -1.6]}, "relaxation_volume_Å3": {"HSE06": 7.0, "DD-r²SCAN": 7.0, "r²SCAN": 7.2}, "slopes_of_the_formation_energy": {"meV_per_%_of_biaxial_strain": {"(0 0 1)": {"HSE06": -138, "DD-r²SCAN": -146, "r²SCAN": -141}}, "meV_per_%_of_strain_under_uniaxial_stress": {"[1 0 0]": {"HSE06": -22, "DD-r²SCAN": -23, "r²SCAN": -22}, "[1 1 0]": {"HSE06": -30, "DD-r²SCAN": -32, "r²SCAN": -30}, "[0 1 0]": {"HSE06": -68, "DD-r²SCAN": -72, "r²SCAN": -70}}}}, {"charge": -1, "net_spin_μB": 1, "structure_in_HSE06": {"point_group_within_0.04_Å": "m", "in_words": "One Ti has 4 N at 1.93 to 1.99 Å, and lies 0.18 Å from a site of Si, which in the perfect crystal has 4 neighbours at a mean 1.73 Å. The largest moments, in μB, are 0.80 on Ti.", "nearest_atoms_Å": ["Ti 0.00 0.00 0.00", "N 0.74 0.55 -1.69", "N 0.74 0.55 1.69", "N -0.40 -1.89 0.00", "N -1.82 0.79 0.00"]}, "Bader_charges_and_volumes_in_HSE06": "Ti +1.89 e and 8.8 Å³", "elastic_dipole_eV": {"HSE06": [11.3, 14.7, 21.5, 0.0, 0.0, 2.6], "DD-r²SCAN": [12.0, 15.5, 22.7, 0.0, 0.0, 2.7], "r²SCAN": [10.7, 14.6, 21.5, 0.0, 0.0, 2.7]}, "relaxation_volume_Å3": {"HSE06": 9.8, "DD-r²SCAN": 9.8, "r²SCAN": 9.7}, "relaxation_volume_with_the_Fermi_level_at_the_conduction_band_Å3": {"HSE06": 7.5, "DD-r²SCAN": 7.6, "r²SCAN": 7.4}, "slopes_of_the_formation_energy": {"meV_per_%_of_biaxial_strain": {"(0 0 1)": {"HSE06": -172, "DD-r²SCAN": -184, "r²SCAN": -167}}, "meV_per_%_of_strain_under_uniaxial_stress": {"[1 0 0]": {"HSE06": -25, "DD-r²SCAN": -28, "r²SCAN": -20}, "[1 1 0]": {"HSE06": -94, "DD-r²SCAN": -98, "r²SCAN": -95}, "[0 1 0]": {"HSE06": -30, "DD-r²SCAN": -32, "r²SCAN": -29}}}}, {"charge": -2, "net_spin_μB": 2, "structure_in_HSE06": {"point_group_within_0.04_Å": "m", "in_words": "One Ti has 4 N at 1.96 to 2.12 Å and 1 Si at 2.81 Å, and lies 0.35 Å from a site of Si, which in the perfect crystal has 4 neighbours at a mean 1.73 Å. The host's other largest moves are N by 0.34 Å, N by 0.34 Å and N by 0.32 Å. The largest moments, in μB, are 1.40 on Ti.", "nearest_atoms_Å": ["Ti 0.00 0.00 0.00", "N -1.91 -0.43 -0.01", "N 0.96 -0.14 -1.75", "N 0.96 -0.14 1.75", "N -0.22 2.11 0.00", "Si -1.90 -2.07 0.00"]}, "Bader_charges_and_volumes_in_HSE06": "Ti +1.57 e and 10.0 Å³", "elastic_dipole_eV": {"HSE06": [23.0, 9.2, 24.8, 0.0, 0.0, -1.1], "DD-r²SCAN": [24.5, 10.1, 26.7, 0.0, 0.0, -1.2], "r²SCAN": [22.7, 9.2, 24.2, 0.0, 0.0, -1.2]}, "relaxation_volume_Å3": {"HSE06": 11.7, "DD-r²SCAN": 12.1, "r²SCAN": 11.7}, "relaxation_volume_with_the_Fermi_level_at_the_conduction_band_Å3": {"HSE06": 7.3, "DD-r²SCAN": 7.5, "r²SCAN": 7.1}, "slopes_of_the_formation_energy": {"meV_per_%_of_biaxial_strain": {"(0 0 1)": {"HSE06": -221, "DD-r²SCAN": -239, "r²SCAN": -223}}, "meV_per_%_of_strain_under_uniaxial_stress": {"[1 0 0]": {"HSE06": -162, "DD-r²SCAN": -171, "r²SCAN": -161}, "[1 1 0]": {"HSE06": -1, "DD-r²SCAN": -3, "r²SCAN": -2}, "[0 1 0]": {"HSE06": -28, "DD-r²SCAN": -32, "r²SCAN": -31}}}}], "levels": [{"transition": "(0/-1)", "above_the_valence_band_eV": {"HSE06": 3.6, "DD-r²SCAN": 4.08, "r²SCAN": 3.2}, "growth_of_its_distance_from_the_valence_band_meV_per_GPa": {"HSE06": 17, "DD-r²SCAN": 18, "r²SCAN": 16}, "growth_of_its_distance_from_the_conduction_band_meV_per_GPa": {"HSE06": -4, "DD-r²SCAN": -4, "r²SCAN": -1}}, {"transition": "(-1/-2)", "above_the_valence_band_eV": {"HSE06": 5.4, "DD-r²SCAN": 5.97, "r²SCAN": 4.74}, "growth_of_its_distance_from_the_valence_band_meV_per_GPa": {"HSE06": 12, "DD-r²SCAN": 14, "r²SCAN": 12}, "growth_of_its_distance_from_the_conduction_band_meV_per_GPa": {"HSE06": 2, "DD-r²SCAN": 0, "r²SCAN": 2}}], "agreement_of_the_methods": "Each of the defect's volumes and slopes has 3 methods. Of the 18 that aren't close to zero, they agree on every sign, and their range is a median 6% of the largest size. They agree on the order of the charges' volumes.", "series_in_HSE06": {"hydrostatic_pressure": {"volume_change_%": [-1.5, 0.0, 1.5], "pressure_GPa": [3.96, 0.0, -3.74], "band_gap_eV": [5.837, 5.784, 5.731], "charge_0": {"change_in_formation_energy_meV": [169, 0, -166], "mean_distance_from_Ti_to_its_4_nearest_N_Å": [1.863, 1.871, 1.879]}, "charge_-1": {"change_in_formation_energy_meV": [235, 0, -235], "mean_distance_from_Ti_to_its_4_nearest_N_Å": [1.935, 1.944, 1.953]}, "charge_-2": {"change_in_formation_energy_meV": [280, 0, -285], "mean_distance_from_Ti_to_its_4_nearest_N_Å": [2.012, 2.023, 2.033]}, "(0/-1)_above_the_valence_band_eV": [3.664, 3.598, 3.529], "(-1/-2)_above_the_valence_band_eV": [5.444, 5.399, 5.348]}, "biaxial_strain_on_(0 0 1)": {"strain_%": [-2.0, -1.0, 0.0, 1.0, 2.0], "stress_GPa": [-12.24, -6.02, 0.0, 5.8, 11.34], "volume_change_per_unit_strain": 1.59, "band_gap_eV": [5.433, 5.61, 5.784, 5.918, 5.763], "rise_of_the_valence_top_beyond_its_mean_slope_meV": [2, 1, 0, 1, 4], "charge_0": {"change_in_formation_energy_meV": [249, 132, 0, -144, -297], "mean_distance_from_Ti_to_its_4_nearest_N_Å": [1.857, 1.864, 1.871, 1.879, 1.887]}, "charge_-1": {"change_in_formation_energy_meV": [307, 163, 0, -183, -388], "mean_distance_from_Ti_to_its_4_nearest_N_Å": [1.928, 1.936, 1.944, 1.952, 1.961]}, "charge_-2": {"change_in_formation_energy_meV": [400, 211, 0, -234, -496], "mean_distance_from_Ti_to_its_4_nearest_N_Å": [2.0, 2.011, 2.023, 2.035, 2.047]}, "(0/-1)_above_the_valence_band_eV": [3.656, 3.63, 3.598, 3.559, 3.508], "(-1/-2)_above_the_valence_band_eV": [5.491, 5.447, 5.399, 5.347, 5.29], "notes": ["At -2%, (-1/-2) lies in the conduction band, so the charge -2 isn't stable in the gap there, though the supercell holds it."]}, "uniaxial_stress_along_[1 0 0]_unless_another_is_named": {"strain_%": [-1.0, 0.0, 1.0], "stress_GPa": [-3.38, 0.0, 3.43], "volume_change_per_unit_strain": 0.46, "band_gap_eV": [5.732, 5.784, 5.831], "charge_0": {"direction": ["[1 0 0]", null, "[0 1 0]"], "change_in_formation_energy_meV": [18, 0, -71], "mean_distance_from_Ti_to_its_4_nearest_N_Å": [1.87, 1.871, 1.875]}, "charge_-1": {"direction": ["[1 0 0]", null, "[1 1 0]"], "change_in_formation_energy_meV": [18, 0, -98], "mean_distance_from_Ti_to_its_4_nearest_N_Å": [1.943, 1.944, 1.948]}, "charge_-2": {"direction": ["[1 1 0]", null, "[1 0 0]"], "change_in_formation_energy_meV": [-8, 0, -166], "mean_distance_from_Ti_to_its_4_nearest_N_Å": [2.021, 2.023, 2.029]}, "(0/-1)_above_the_valence_band_eV": [3.598, 3.598, 3.571], "(-1/-2)_above_the_valence_band_eV": [5.373, 5.399, 5.331]}}, "run_times": ["HSE06 relaxation and search for lower states of the perfect supercell, in the DFT code (168 atoms): 25 s on one H200.", "HSE06 relaxation and search for lower states, in the DFT code, 3 runs (168 atoms): 26 to 38 s each on one H200.", "HSE06 relaxations and searches for lower states under strain of the perfect supercell, in the DFT code, 4 runs (168 atoms): 36 to 72 s each on one H200.", "HSE06 relaxations and searches for lower states under strain, in the DFT code, 3 runs (168 atoms): 150 to 206 s each on one H200.", "HSE06 relaxations and searches for lower states under strain of the perfect supercell, in the DFT code (168 atoms): 38 s on one H100.", "DD-r²SCAN relaxation and search for lower states of the perfect supercell, in the DFT code (168 atoms): 33 s on one H100.", "DD-r²SCAN relaxation and search for lower states, in the DFT code, 3 runs (168 atoms): 41 to 49 s each on one H200.", "r²SCAN relaxation and search for lower states of the perfect supercell, in the DFT code (168 atoms): 95 s on 8 vCPUs (AMD EPYC).", "r²SCAN relaxation and search for lower states, in the DFT code, 3 runs (168 atoms): 175 to 512 s each on 8 vCPUs (AMD EPYC, Intel Xeon)."]}